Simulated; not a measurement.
{"property": "segregation of a dopant, solute or vacancy to a planar fault", "host": "TiN", "host_structure": "rock-salt", "fault": "top of the slip by 1/2[1 -1 0] on (1 1 0)", "guest": "F on a site of N", "series": ["Guests on sites of N at the top of the slip by 1/2[1 -1 0] on (1 1 0) in rock-salt TiN"], "definition": "A segregation energy is that of the cell with the guest at a site, less that with it at the reference, 11.4 Å from the fault's middle. A negative one means that the fault binds the guest. The crystal has slipped by 0.50 of the vector, where its energy is highest, so a negative one lowers the barrier to slip.", "method": "r²SCAN, with plane waves and PAW, in a fixed periodic cell of 120 sites, in which the faults lie 23 Å apart and the guest 7.3 Å from its images. The learned potential PET-MAD, which knows no charge, relaxed 15 starts, with the guest or its neighbours pushed off each site. r²SCAN relaxed every atom, from each ideal site, keeping each start's symmetry, with each atomic plane's centre held sideways. The plane waves faded out smoothly about a cutoff of 570 eV, with Gaussian smearing of 0.2 eV, and energies are taken to zero width. It was relaxed on 4×4×1 k-points, and its energy is on 10×10×2. The DFT code's search for lower electronic states ran on each final structure, on the coarser mesh, and included magnetic ones. PBEsol and RPBE repeated the main sites as single points on r²SCAN's structures, at 510 and 510 eV. The structures were scaled by 0.993 for PBEsol and 1.010 for RPBE, which brings the pure host to that functional's own volume. There is no spin–orbit coupling, and no vibration or temperature. Neighbours are listed out to 2.58 Å, or to 1.22 times the nearest one's distance if that is more.", "known_errors": "These segregation energies haven't been checked against measurements. Wider or longer cells, or denser k-meshes, moved the energies of ten substitutional solutes in nonmagnetic elemental metals by 0.005 eV (5%) on average, and at most by 0.02. Larger cells weren't tried in compounds. A search with three times the starts and no symmetry changed one of 13 cases drawn at random, none of them an interstitial, by over 0.01 eV. That was Ni in TiN, by 0.06, which can leave its site in several directions. A metal's expansion is an estimate, corrected by the finer mesh's stress and a guessed stiffness, and can differ by 0.05 Å from its relaxed structure's.", "doubts": ["Some of these results are doubtful; see the notes after them."], "segregation_energy_on_the_site_nearest_the_fault's_middle_eV": {"r2SCAN": -0.607, "PBEsol": -0.682, "RPBE": -0.56}, "agreement": "The methods agree on the sign. They span 0.122, or 20% of their mean size.", "sites": [{"height_ang": 0.98, "segregation_energy_eV": {"r2SCAN": -0.607, "PBEsol": -0.682, "RPBE": -0.56}, "r2SCAN": {"without_the_guest": {"neighbours_ang": "1 Ti at 1.997, 2 Ti at 2.065, 2 Ti at 2.116", "bader_charge_e": -1.76}, "neighbours_ang": "1 Ti at 2.145, 2 Ti at 2.235, 2 Ti at 2.302", "move_off_the_site_ang": 0.02, "bader_charge_e": -0.88, "segregation_on_the_coarser_mesh_eV": -0.603}}, {"height_ang": 2.4, "segregation_energy_eV": {"r2SCAN": 0.714, "PBEsol": 0.801, "RPBE": 0.756}, "r2SCAN": {"without_the_guest": {"neighbours_ang": "2 Ti at 2.047, 2 Ti at 2.116, 2 Ti at 2.126", "bader_charge_e": -1.85}, "neighbours_ang": "2 Ti at 2.249, 2 Ti at 2.299, 2 Ti at 2.314", "move_off_the_site_ang": 0.12, "bader_charge_e": -0.9, "segregation_on_the_coarser_mesh_eV": 0.746}}, {"height_ang": 3.92, "segregation_energy_eV": {"r2SCAN": -0.079}, "r2SCAN": {"without_the_guest": {"neighbours_ang": "4 Ti at 2.117, 2 Ti at 2.128", "bader_charge_e": -1.83}, "neighbours_ang": "4 Ti at 2.294, 2 Ti at 2.338", "move_off_the_site_ang": 0.01, "bader_charge_e": -0.9, "segregation_on_the_coarser_mesh_eV": -0.065}}, {"height_ang": 9.9, "segregation_energy_eV": {"r2SCAN": -0.031}, "r2SCAN": {"without_the_guest": {"neighbours_ang": "4 Ti at 2.116, 2 Ti at 2.121", "bader_charge_e": -1.83}, "neighbours_ang": "4 Ti at 2.303, 2 Ti at 2.313", "move_off_the_site_ang": 0.0, "bader_charge_e": -0.9, "segregation_on_the_coarser_mesh_eV": -0.018}}, {"height_ang": 11.39, "role": "the reference", "stands_at_eV": 0.0, "r2SCAN": {"without_the_guest": {"neighbours_ang": "6 Ti at 2.117", "bader_charge_e": -1.83}, "neighbours_ang": "6 Ti at 2.304", "move_off_the_site_ang": 0.0, "bader_charge_e": -0.9}}], "relaxation_volume_at_the_reference_from_the_cell's_pressure_r2SCAN_ang3": 4.3, "clean_fault_r2SCAN": {"energy_mJ_per_m2": 1446, "expansion_along_the_normal_ang": 0.37, "volume_for_each_site_ang3": 9.63}, "perfect_crystal_r2SCAN": {"space_group": "Fm-3m (225)", "unstrained_cell_to_which_the_indices_refer": {"a_ang": 4.232, "b_ang": 4.232, "c_ang": 4.232, "alpha": 90.0, "beta": 90.0, "gamma": 90.0}, "bulk_modulus_at_fixed_shape_and_sites_GPa": 296}, "structures_r2SCAN": {"about": "The atoms are those nearest the guest, in Å from it, with z along the fault's normal.", "cell_ang": [[5.985, -4.232, 0.0], [5.985, 4.232, 0.0], [0.0, -2.116, 22.804]], "at_a_height_of_0.98_ang": ["F 0.000 0.000 0.000", "Ti 0.000 0.002 -2.145", "Ti -1.616 0.001 1.544", "Ti 1.616 0.001 1.544", "Ti 0.000 -2.301 -0.006", "Ti 0.000 2.303 -0.006", "N 0.000 -2.088 -1.980", "N 0.000 2.089 -1.980", "N 0.000 0.001 2.902", "N -1.483 -2.101 1.385", "N 1.483 -2.101 1.385", "N -1.483 2.103 1.385", "N 1.483 2.103 1.385", "N 2.924 0.001 -0.023", "N -2.924 0.001 -0.023", "Ti 0.000 -2.101 2.905", "Ti 0.000 2.102 2.905", "Ti 2.990 0.001 -2.017", "Ti -2.990 0.001 -2.017", "Ti -2.992 2.117 -0.007", "Ti 2.992 2.117 -0.007", "N -1.495 0.001 -3.443", "N 1.495 0.001 -3.443"], "at_the_reference": ["F 0.000 0.000 0.000", "Ti 0.000 2.303 0.000", "Ti 0.000 -2.303 0.000", "Ti 1.630 0.000 1.629", "Ti 1.630 0.000 -1.629", "Ti -1.630 0.000 1.629", "Ti -1.630 0.000 -1.629", "N 1.481 -2.094 1.487", "N 1.481 2.094 -1.487", "N -1.481 2.094 1.487", "N -1.481 -2.094 -1.487", "N 1.481 2.094 1.487", "N 1.481 -2.094 -1.487", "N -1.481 -2.094 1.487", "N -1.481 2.094 -1.487", "N 2.967 0.000 0.000", "N -2.967 0.000 0.000", "N 0.000 0.000 2.970", "N 0.000 0.000 -2.970", "Ti 0.000 -2.093 3.002", "Ti 0.000 2.093 -3.002", "Ti 0.000 2.093 3.002", "Ti 0.000 -2.093 -3.002", "Ti -2.993 -2.116 0.000", "Ti 2.993 -2.116 0.000"]}, "notes_on_the_results": {"doubts": ["The two farthest sites differ by 0.031 eV, or 4% of the largest energy near the fault, so the reference is that uncertain."]}, "run_times": ["r²SCAN relaxation of the perfect crystal, in the DFT code (2 atoms): 21 s on 8 vCPUs (AMD EPYC).", "r²SCAN single points of the perfect crystal, in the DFT code (30 atoms): 442 s on 8 vCPUs (AMD EPYC).", "r²SCAN relaxations and single points along a slip, in the DFT code, 6 runs (30 atoms): 153 to 212 s each on 16 vCPUs (AMD EPYC).", "a search of a guest's sites and forms on the learned potential PET-MAD (120 atoms): 65 s on 16 vCPUs (AMD EPYC).", "r²SCAN runs of the wide cell without a guest, in the DFT code, 2 runs (120 atoms): 157 to 891 s each on 16 vCPUs (AMD EPYC).", "r²SCAN relaxation and single point of a guest at one site, in the DFT code, 5 runs (120 atoms): 761 to 4,547 s each on 16 vCPUs (AMD EPYC, Intel Xeon).", "PBEsol search for the perfect crystal's volume, in the DFT code (2 atoms): 8 s on 8 vCPUs (AMD EPYC).", "PBEsol single points on r²SCAN's structures, in the DFT code, 3 runs (120 atoms): 551 to 1,245 s each on 16 vCPUs (AMD EPYC 9755, Intel Xeon, Intel Xeon 6975P-C).", "RPBE search for the perfect crystal's volume, in the DFT code (2 atoms): 6 s on 8 vCPUs (AMD EPYC).", "RPBE single points on r²SCAN's structures, in the DFT code, 3 runs (120 atoms): 435 to 772 s each on 16 vCPUs (AMD EPYC 9755, Intel Xeon)."]}